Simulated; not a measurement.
{"formula": "FrLa3F10", "space_group": "Fm-3m", "property": "Bader charges", "method": {"name": "r²SCAN, with Bader's analysis of the density", "program": "our DFT code", "known_error": "In our tests on over 100 crystals, our DFT code's and VASP's mean charges of an element differed by 0.01 e in the median, and by about 0.3 e at most, in perchlorates, where our DFT code's match a calculation with all the electrons."}, "notes": ["A Bader charge is not an oxidation state: in a salt it's usually smaller, and in an alloy it also counts how the atoms share the space.", "Our own script averages the atoms' charges, and gives any maximum of the density on a bond between two like atoms of a non-metal or metalloid to those atoms.", "The values leave out spin–orbit coupling.", "The remaining notes are on the crystal's structure and ground state.", "Nearly all the compounds of Fr from which the hull is built are copies of like elements' compounds, so a missing competing phase is likelier than usual.", "The gap of a halide in r²SCAN is typically 25 to 35% too narrow, by our tests.", "With spin–orbit coupling a gap in r²SCAN is usually too narrow, so it needn't be nearer the real one than the gap without."], "values": {"mean_charges_e": {"Fr": 0.95, "La": 2.38, "F": -0.81}, "mean_basin_volumes_Å3": {"Fr": 35.7, "La": 17.8, "F": 15.0}}, "structure": {"cell": {"a": 12.439}, "sites": [["Fr", "8c", 0.25, 0.25, 0.25], ["La", "24e", 0.2602, 0, 0], ["F", "32f", 0.3912, 0.3912, 0.3912], ["F", "48h", 0, 0.1648, 0.1648]], "relaxed_in": "r²SCAN", "starting_structure": "a guess, made by putting other elements into another crystal's structure, with its cell estimated from like compounds, by learned potentials and a fit to DFT's volumes"}, "ground_state": {"method": "r²SCAN", "program": "our DFT code", "energy_above_hull_meV_per_atom": 8, "magnetic_order": "none"}, "run_times": {"this_property": ["Our DFT code, r²SCAN single point with Bader charges (28 atoms, 5×5×5 k-mesh): 45 s on 4 vCPUs (Intel Xeon)."]}}